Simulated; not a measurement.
{"material": "Fd-3m C(111) on Fd-3m Si(111)", "family": "junctions of semiconductors and insulators", "design": {"substrate": "Si", "film": "C", "fit": 1}, "method": "One abrupt interface between two stoichiometric slabs in vacuum, at 0 K, with the film strained to the substrate. Indices are on the axes of each space group's standard setting. Each crystal was relaxed beforehand in r²SCAN+rVV10 in VASP. The learned potential PET-MAD ranked its faces and endings, and with D3 chose the arrangement, and but for magnetic metals and some other magnets set the film's thinning and inner displacements and each slab's far face, which DFT holds as they are. r²SCAN+rVV10 in our DFT code (PAW, 480 eV, dipole correction) relaxed up to 6 Å on each side of the interface, and the same atoms of each slab alone, for up to three pairs of endings. The values are those of the pair with the highest work of separation less the cost of its two cuts, which is the potential's less what the bare slabs gain in DFT. A bare slab of diamond, Si, Ge or SiC is then run again, as a single point, from parallel and opposed spins on its atoms that lack a fourth neighbour. If that lowers it by over 0.02 J/m², the joined cell is run from the same start, in both directions. A cell that spin lowers by over 0.005 J/m², and leaves with a force of over 0.3 eV/Å, is relaxed again with it, and each cell's lowest state counts. That is done for the first pair of endings, and for any other that trails it by less than the first's bare slabs gain plus 0.15 J/m², and their ranking then counts each joined cell's gain too. Band edges are those of the unstrained bulk crystals in HSE06, plus any spin–orbit shift, lined up by the atoms' potentials in each slab's middle, and followed to the interface along any field there.", "check_against_measurements": {"summary": "The valence offsets were compared with published measurements on 103 pairs, whatever face was measured, and the conduction offsets on 40, many of them derived from measured gaps. They were 0.91 and 0.93 eV off (root mean square). Half of the valence offsets were within 0.38 eV, but 19 missed by over 1 eV, and the worst by 3.9 eV. Sorted afterwards, those with a face that is said to be made neutral by a partly filled plane, or with a warning of a field, did no better than predicting no change, and those with a gap of over 6 eV were about 1.2 eV off. The work and the dipole are unchecked. About a fifth of the library was added after this comparison: most of its magnets, ordered alloys and semimetals, every crystal of over 24 atoms, and those with Pr, Nd or a noble gas.", "properties": {"valence offset": {"bar": "missed, with a mean error in a change of 0.92 eV, against a bar of 0.35 and 1.76 for predicting no change", "least_change_taken_as_resolved": "0.95 eV"}, "conduction offset": {"bar": "missed, with a mean error in a change of 0.70 eV, against a bar of 0.35 and 1.42 for predicting no change", "least_change_taken_as_resolved": "0.95 eV"}}}, "known_limit": "Our DFT code often warns that a k-mesh, which is shifted off Γ, lacks the crystal's symmetry. For 107 bulk crystals with that warning, the HSE06 gaps were within 0.1 eV of VASP's. Its effect on the slabs is untested.", "warnings": ["Nothing tests how far the two crystals would react in time, or whether this interface could be grown. Other faces, endings or oxygen contents can give very different values."], "caution": "Some of these results are doubtful; see the notes after them.", "substrate": {"formula": "Si", "space_group": "Fd-3m", "lattice_lengths_A": [5.431, 5.431, 5.431], "face": "(111)", "cells_in_the_ending": 1, "outer_planes_before_relaxing": "Si, Si at 0.8 Å", "hse06_gap_eV": 1.12, "r2scan_rvv10_gap_without_spin_orbit_coupling_eV": 0.72, "spin_orbit_coupling_included": false, "bare_ionisation_energy_eV": 5.17, "bare_electron_affinity_eV": 4.05}, "film": {"formula": "C", "space_group": "Fd-3m", "lattice_lengths_A": [3.559, 3.559, 3.559], "face": "(111)", "cells_in_the_ending": 1, "outer_planes_before_relaxing": "C, C at 0.5 Å, C at 2.1 Å, C at 2.6 Å", "note": "The lattice lengths are the unstrained crystal's, and the bare levels the strained film's.", "hse06_gap_eV": 5.3, "r2scan_rvv10_gap_without_spin_orbit_coupling_eV": 4.34, "spin_orbit_coupling_included": false, "bare_ionisation_energy_eV": null, "bare_electron_affinity_eV": null}, "fit": "7 cells of C(111) on 3 of Si(111), with [12-3] along [1-21], in 38.3 Å² and 156 atoms; the film is strained by −0.1% and −0.1% in the plane and +0.2% along its normal", "values": {"valence_offset_eV": -1.05, "conduction_offset_eV": 3.14, "work_of_separation_J_per_m2": null, "shortest_distance_across_A": 1.98, "interface_dipole_eV": null, "alignment": "straddling (type I), with the lower conduction edge in Si and the higher valence edge in Si"}, "standard_errors": {}, "definitions": {"valence_offset_eV": "The film's valence edge less the substrate's.", "conduction_offset_eV": "The film's conduction edge less the substrate's.", "work_of_separation_J_per_m2": "The energy to part the interface into two relaxed slabs, with the film still strained.", "shortest_distance_across_A": "The shortest distance between an atom of the substrate and one of the film.", "interface_dipole_eV": "How far joining raises the film's levels against the substrate's, from where a common vacuum level puts them."}, "search": ["Si ends, before relaxing and in one cell of its face, in Si, Si at 0.8 Å", "C ends, before relaxing and in one cell of its face, in C, C at 0.5 Å, C at 2.1 Å, C at 2.6 Å", "the far face of Si, away from the interface, is capped with hydrogen, which the count of atoms includes", "the far face of C, away from the interface, is capped with hydrogen, which the count of atoms includes"], "other_endings": [], "bonding": "shortest distance across 1.98 Å (C–Si, the film's atom first); contacts within 1.17 times their covalent radii and 0.7 Å of both atoms' shortest: C–Si 10.4 per nm² at 1.98–2.15 Å", "structure": {"cell_A": [[0.0, 6.652, 0.0], [-5.76, -3.326, 0.0], [0.0, 0.0, 53.76]], "symbols": "Si Si Si Si Si Si Si Si Si Si Si Si Si Si Si Si H Si Si Si Si Si Si Si Si Si Si Si Si Si Si Si Si H Si Si Si Si Si Si Si Si Si Si Si Si Si Si Si Si H C C C C C C C C C C C C C C H C C C C C C C C C C C C C C H C C C C C C C C C C C C C C H C C C C C C C C C C C C C C H C C C C C C C C C C C C C C H C C C C C C C C C C C C C C H C C C C C C C C C C C C C C H", "substrate_atoms": 51, "positions_from_the_learned_potential_A": [[-3.83, 0.0, 8.38], [-1.91, 1.11, 9.13], [-1.91, 1.11, 11.48], [-3.83, 2.22, 12.26], [-3.84, 2.22, 14.61], [-3.84, -0.0, 15.39], [-3.84, -0.0, 17.74], [-1.92, 1.11, 18.53], [-1.92, 1.11, 20.88], [-3.84, 2.22, 21.66], [-3.84, 2.22, 24.01], [-3.84, 0.0, 24.8], [-3.78, -0.05, 27.16], [-1.92, 1.11, 28.08], [-1.93, 1.1, 30.78], [-4.04, 2.05, 31.06], [-3.83, 0.01, 6.88], [-5.75, 3.33, 8.38], [-3.83, 4.44, 9.13], [-3.83, 4.44, 11.48], [-5.75, -1.11, 12.26], [-0.0, 2.22, 14.61], [-5.76, 3.33, 15.39], [-5.76, 3.33, 17.74], [-3.84, -2.22, 18.53], [-3.84, -2.22, 20.88], [-5.76, -1.11, 21.66], [-5.76, -1.11, 24.01], [-5.76, 3.33, 24.8], [-5.75, -3.24, 27.17], [-3.83, 4.44, 28.12], [-3.84, -2.21, 31.18], [-0.04, 2.47, 31.05], [-5.75, 3.33, 6.88], [-1.91, 3.33, 8.38], [-5.75, 1.11, 9.13], [-5.75, 1.11, 11.48], [-1.91, 5.55, 12.26], [-1.92, -1.11, 14.61], [-1.92, 3.33, 15.39], [-1.92, 3.33, 17.74], [-0.0, 4.43, 18.53], [-0.0, 4.43, 20.88], [-1.92, 5.54, 21.66], [-1.92, 5.54, 24.01], [-1.92, 3.33, 24.8], [-2.0, 3.3, 27.16], [-0.01, 4.44, 27.62], [-5.75, 1.11, 29.87], [-1.67, 5.44, 31.06], [-1.91, 3.33, 6.88], [-1.65, 2.53, 45.78], [-0.28, 3.0, 45.29], [-0.28, 3.0, 43.75], [-1.38, 3.95, 43.24], [-1.37, 3.95, 41.7], [-1.65, 2.53, 41.19], [-1.65, 2.53, 39.64], [-0.28, 3.0, 39.13], [-0.28, 3.0, 37.58], [-1.37, 3.95, 37.07], [-1.37, 3.95, 35.52], [-1.65, 2.52, 35.01], [-1.66, 2.53, 33.39], [-0.25, 2.97, 32.92], [-1.65, 2.53, 46.88], [-3.3, 0.63, 45.78], [-1.92, 1.1, 45.29], [-1.92, 1.1, 43.75], [-3.02, 2.05, 43.24], [-3.02, 2.05, 41.7], [-3.29, 0.63, 41.19], [-3.29, 0.63, 39.64], [-1.92, 1.1, 39.13], [-1.92, 1.1, 37.58], [-3.02, 2.05, 37.07], [-3.02, 2.05, 35.53], [-3.29, 0.63, 35.01], [-3.29, 0.62, 33.4], [-1.92, 1.1, 32.94], [-3.29, 0.63, 46.88], [-0.83, 0.15, 45.78], [-5.22, -2.7, 45.29], [-5.22, -2.7, 43.75], [-0.55, 1.58, 43.24], [-0.55, 1.58, 41.7], [-0.83, 0.15, 41.19], [-0.83, 0.15, 39.64], [-5.21, -2.7, 39.13], [-5.21, -2.7, 37.58], [-0.55, 1.58, 37.07], [-0.56, 1.57, 35.53], [-0.83, 0.15, 35.02], [-0.82, 0.16, 33.4], [-5.18, -2.69, 33.03], [-0.83, 0.15, 46.88], [-4.94, -1.27, 45.78], [-3.57, -0.8, 45.29], [-3.57, -0.8, 43.75], [-4.67, 0.15, 43.24], [-4.67, 0.15, 41.7], [-4.94, -1.27, 41.19], [-4.94, -1.27, 39.64], [-3.57, -0.8, 39.13], [-3.57, -0.8, 37.58], [-4.67, 0.15, 37.07], [-4.67, 0.16, 35.53], [-4.95, -1.27, 35.05], [-4.93, -1.28, 33.5], [-3.58, -0.83, 33.03], [-4.94, -1.27, 46.88], [-2.47, 4.9, 45.78], [-1.1, 5.38, 45.29], [-1.1, 5.38, 43.75], [-2.2, -0.32, 43.24], [-2.2, -0.32, 41.7], [-2.47, 4.9, 41.19], [-2.47, 4.9, 39.64], [-1.1, 5.38, 39.13], [-1.1, 5.38, 37.58], [-2.2, -0.32, 37.07], [-2.19, -0.32, 35.53], [-2.47, 4.9, 35.04], [-2.49, 4.9, 33.5], [-1.14, 5.37, 32.92], [-2.47, 4.9, 46.88], [-0.0, 4.43, 45.78], [-4.39, 1.58, 45.29], [-4.39, 1.58, 43.75], [-5.49, 2.53, 43.24], [-5.49, 2.53, 41.7], [-0.0, 4.43, 41.19], [-0.0, 4.43, 39.64], [-4.39, 1.58, 39.13], [-4.39, 1.58, 37.58], [-5.49, 2.53, 37.07], [-5.49, 2.53, 35.52], [-0.01, 4.43, 34.99], [-0.0, 4.43, 33.37], [-4.37, 1.61, 32.92], [-0.0, 4.43, 46.88], [-4.12, 3.0, 45.78], [-2.75, 3.48, 45.29], [-2.75, 3.48, 43.75], [-3.84, 4.43, 43.24], [-3.84, 4.43, 41.7], [-4.12, 3.0, 41.19], [-4.12, 3.0, 39.64], [-2.75, 3.48, 39.13], [-2.75, 3.48, 37.58], [-3.84, 4.43, 37.07], [-3.85, 4.43, 35.55], [-4.12, 3.0, 35.04], [-4.11, 3.01, 33.5], [-2.77, 3.51, 33.03], [-4.12, 3.0, 46.88]], "relaxed_positions_A": [[-3.83, 0.0, 8.38], [-1.91, 1.11, 9.13], [-1.91, 1.11, 11.48], [-3.83, 2.22, 12.26], [-3.84, 2.22, 14.61], [-3.84, 0.0, 15.39], [-3.84, 0.0, 17.74], [-1.92, 1.11, 18.53], [-1.92, 1.11, 20.88], [-3.84, 2.22, 21.66], [-3.84, 2.22, 24.01], [-3.84, 0.0, 24.8], [-3.78, -0.02, 27.16], [-1.92, 1.11, 28.1], [-1.92, 1.11, 30.81], [-4.03, 2.09, 31.03], [-3.83, 0.01, 6.88], [-5.75, 3.33, 8.38], [-3.83, 4.44, 9.13], [-3.83, 4.44, 11.48], [-5.75, -1.11, 12.26], [0.0, 2.22, 14.61], [-5.76, 3.33, 15.39], [-5.76, 3.33, 17.74], [-3.84, -2.22, 18.53], [-3.84, -2.22, 20.88], [-5.76, -1.11, 21.66], [-5.76, -1.11, 24.01], [-5.76, 3.33, 24.8], [-5.78, -3.26, 27.16], [-3.84, 4.43, 28.03], [-3.84, -2.22, 30.48], [-0.02, 2.44, 31.03], [-5.75, 3.33, 6.88], [-1.91, 3.33, 8.38], [-5.75, 1.11, 9.13], [-5.75, 1.11, 11.48], [-1.91, 5.55, 12.26], [-1.92, -1.11, 14.61], [-1.92, 3.33, 15.39], [-1.92, 3.33, 17.74], [0.0, 4.43, 18.53], [0.0, 4.43, 20.88], [-1.92, 5.54, 21.66], [-1.92, 5.54, 24.01], [-1.92, 3.33, 24.8], [-1.97, 3.28, 27.16], [-0.0, 4.43, 27.64], [-5.76, 1.11, 29.9], [-1.71, 5.44, 31.03], [-1.91, 3.33, 6.88], [-1.65, 2.53, 45.79], [-0.28, 3.01, 45.31], [-0.28, 3.01, 43.77], [-1.37, 3.96, 43.25], [-1.37, 3.96, 41.71], [-1.65, 2.53, 41.2], [-1.65, 2.53, 39.66], [-0.28, 3.01, 39.14], [-0.28, 3.01, 37.6], [-1.37, 3.96, 37.08], [-1.36, 3.96, 35.53], [-1.64, 2.54, 35.02], [-1.64, 2.53, 33.42], [-0.25, 2.97, 32.92], [-1.65, 2.53, 46.89], [-3.29, 0.63, 45.79], [-1.92, 1.11, 45.31], [-1.92, 1.11, 43.77], [-3.02, 2.06, 43.25], [-3.02, 2.06, 41.71], [-3.29, 0.63, 41.2], [-3.29, 0.63, 39.66], [-1.92, 1.11, 39.14], [-1.92, 1.11, 37.6], [-3.02, 2.06, 37.08], [-3.01, 2.06, 35.54], [-3.3, 0.64, 35.02], [-3.29, 0.64, 33.42], [-1.92, 1.11, 32.96], [-3.29, 0.63, 46.89], [-0.83, 0.16, 45.79], [-5.21, -2.69, 45.31], [-5.21, -2.69, 43.77], [-0.55, 1.58, 43.25], [-0.55, 1.58, 41.71], [-0.82, 0.16, 41.2], [-0.82, 0.16, 39.66], [-5.21, -2.69, 39.14], [-5.21, -2.69, 37.6], [-0.55, 1.58, 37.08], [-0.55, 1.59, 35.54], [-0.83, 0.16, 35.03], [-0.83, 0.15, 33.42], [-5.2, -2.7, 33.11], [-0.82, 0.16, 46.89], [-4.94, -1.27, 45.79], [-3.57, -0.79, 45.31], [-3.57, -0.79, 43.77], [-4.67, 0.16, 43.25], [-4.66, 0.16, 41.71], [-4.94, -1.27, 41.2], [-4.94, -1.27, 39.66], [-3.57, -0.79, 39.14], [-3.57, -0.79, 37.6], [-4.66, 0.16, 37.08], [-4.67, 0.17, 35.53], [-4.94, -1.26, 35.06], [-4.93, -1.28, 33.5], [-3.57, -0.8, 33.11], [-4.94, -1.27, 46.89], [-2.47, 4.91, 45.79], [-1.1, 5.38, 45.31], [-1.1, 5.38, 43.77], [-2.2, -0.32, 43.25], [-2.2, -0.32, 41.71], [-2.47, 4.91, 41.2], [-2.47, 4.91, 39.66], [-1.1, 5.38, 39.14], [-1.1, 5.38, 37.6], [-2.2, -0.32, 37.08], [-2.2, -0.31, 35.54], [-2.47, 4.91, 35.06], [-2.48, 4.91, 33.5], [-1.14, 5.37, 32.92], [-2.47, 4.91, 46.89], [-0.0, 4.43, 45.79], [-4.39, 1.58, 45.31], [-4.39, 1.58, 43.77], [-5.49, 2.53, 43.25], [-5.49, 2.53, 41.71], [-0.0, 4.43, 41.2], [-0.0, 4.43, 39.66], [-4.39, 1.58, 39.14], [-4.39, 1.58, 37.6], [-5.49, 2.53, 37.08], [-5.5, 2.53, 35.53], [0.0, 4.44, 34.99], [-0.0, 4.43, 33.38], [-4.37, 1.62, 32.92], [-0.0, 4.43, 46.89], [-4.12, 3.01, 45.79], [-2.75, 3.48, 45.31], [-2.75, 3.48, 43.77], [-3.84, 4.43, 43.25], [-3.84, 4.43, 41.71], [-4.12, 3.01, 41.2], [-4.12, 3.01, 39.66], [-2.74, 3.48, 39.14], [-2.74, 3.48, 37.6], [-3.84, 4.43, 37.08], [-3.84, 4.43, 35.56], [-4.12, 3.0, 35.06], [-4.11, 3.01, 33.5], [-2.75, 3.49, 33.11], [-4.12, 3.01, 46.89]], "largest_force_eV_per_A": 0.18}, "spins_of_the_dangling_bonds": ["from a start with opposed spins, and in our DFT code's spheres, the 3 atoms with dangling bonds on Si's joining face keep 0.22 to 0.23 µB, of both signs, when it's bare, and next to none in the joined cell", "spin on the dangling bonds of its joining face lowers Si's bare slab by 0.21 J/m², once it's relaxed again", "from a start with parallel spins, and in our DFT code's spheres, the 7 atoms with dangling bonds on C's joining face keep 0.37 µB when it's bare, and 0.01 to 0.28 µB, of both signs, in the joined cell", "spin on the dangling bonds of its joining face lowers C's bare slab by 1.25 J/m², once it's relaxed again", "starting the dangling bonds with spin lowers the joined cell by 0.10 J/m², once it's relaxed again"], "notes_on_the_results": {"warnings": ["Alone, the slab of Si isn't fully reconstructed, and only its spins keep states out of the depths of its gap. Its bare levels, the dipole and the work may therefore be far from a real surface's, and so may the line-up where the crystals hardly bond.", "Alone, the slab of C has states deep in its gap, as a face that isn't fully reconstructed does. Its bare levels, the dipole and the work may therefore be far from a real surface's, and so may the line-up where the crystals hardly bond.", "The dangling bonds' spins were started only in the collinear ways that the method names, on structures that were found without them. r²SCAN often favours magnetism too much, and the real face may have none."], "why_null": "Values of bare_ionisation_energy_eV, bare_electron_affinity_eV, work_of_separation_J_per_m2 and interface_dipole_eV that aren't known to be sound are left out."}, "run_times": ["structure search with the learned potential PET-MAD and D3 (156 atoms): 584 s on 16 vCPUs (AMD EPYC).", "r²SCAN+rVV10 potentials and edges of a bulk crystal in our DFT code, 2 runs (2 atoms): 5 to 7 s each on 16 vCPUs (AMD EPYC, Intel Xeon).", "HSE06 band edges of a bulk crystal in our DFT code, 2 runs (2 atoms): 4 to 6 s each on 16 vCPUs (AMD EPYC, Intel Xeon).", "r²SCAN+rVV10 relaxation of a slab in our DFT code, 4 runs (51 to 156 atoms): 38 to 812 s each on 16 vCPUs (AMD EPYC, Intel Xeon).", "r²SCAN+rVV10 single point of a slab in our DFT code, 3 runs (51 to 156 atoms): 14 to 72 s each on 16 vCPUs (AMD EPYC, Intel Xeon).", "r²SCAN+rVV10 single point of a slab, from further starts of its spins, in our DFT code, 8 runs (51 to 156 atoms): 29 to 259 s each on 16 vCPUs (AMD EPYC).", "r²SCAN+rVV10 relaxation of a slab, from further starts of its spins, in our DFT code, 4 runs (51 to 156 atoms): 122 to 2,104 s each on 16 vCPUs (AMD EPYC).", "HSE06 band edges of Si, at listed points and over the zone, in our DFT code (2 atoms): 7 s on 16 vCPUs (AMD EPYC).", "HSE06 band edges of C, at listed points and over the zone, in our DFT code (2 atoms): 6 s on 16 vCPUs (AMD EPYC)."]}